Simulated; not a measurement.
{"reaction": "Cu(iPr-amd) + HN(CH3)2 → Cu(N(CH3)2) + HiPr-amd", "what": "Protolysis in the gas: the N(CH3)2 of HN(CH3)2 takes the place of iPr-amd on Cu, and that leaves with its H.", "abbreviations": {"HiPr-amd": "N,N'-diisopropylacetamidine, C8H18N2", "iPr-amd": "N,N'-diisopropylacetamidinate, C8H17N2"}, "about": "One reaction of two uncharged molecules in the gas. The first is a precursor for atomic layer or chemical vapour deposition, a fragment of one or the product of its earlier exchanges, and the other a co-reactant, etchant, by-product or radical that it may meet. Such reactions run where doses overlap, and are only analogues of those on a surface. The reaction was listed by rule, so the same pair may react faster in another way, and its molecules may never have been made. Each is taken as a monomer, though some, such as BH3 and many of Al's, dimerise. Formulas show which atoms are joined, and no multiple bonds.", "method": {"program": "PySCF 2.15.1, in Gaussian basis sets with density fitting. Elements beyond Kr have scalar-relativistic core potentials, and lighter ones no relativity.", "search": "The learned potential OrbMol-v2 searched each molecule's shapes, conformers and spins. It sought the path from random guesses with the bonds half made, and by drawing the free molecules together, and followed each saddle down on both sides. Isomers of one complex are taken to interconvert freely.", "structures": "The lowest few forms of each molecule and the lowest path's saddles were relaxed in ωB97X-D3(BJ), in def2-TZVP with def2-SVP on C and H. So were that path's intermediates, and the reactants' complex and the deepest one where the potential binds them by over 34 kJ/mol, in one whole spin. That functional also gave the harmonic vibrations (by finite differences), the dipoles, the Mayer bond orders and the Hirshfeld charges, whose free atoms are spherical, spin-restricted Hartree–Fock ones.", "energies": "Single points on those structures in def2-TZVPD, with no counterpoise correction. ωB97M-V is the main method, and each molecule has the spin that is lowest in it. Open shells are unrestricted, and so is a singlet saddle, pair's complex or molecule with a partly filled d shell, where ωB97X-D3(BJ) finds that lower. Those states were tested for stability only in that functional, from which the others start. The d⁰ molecules of Cr, Ru and Os were tested too, unless a doubt says otherwise, but are taken as open shells only where all four functionals prefer that by 8 kJ/mol or more, since exact exchange favours it. Other singlet molecules are restricted and untested. r²SCAN has no exact exchange, and usually puts barriers too low. Spin–orbit coupling is left out, but for the levels of free O, OH and halogen atoms, which are from separate first-order PBE0 runs in our DFT code.", "thermal_terms": "Ideal gases at 1 bar, of rigid rotors with unscaled harmonic vibrations, each in one conformer. The entropy of modes under about 100 cm⁻¹ is damped by Grimme's formula. All the methods share these terms.", "rates": "Transition-state theory from the free reactants over each saddle, with Eckart's tunnelling. That is in series with their meeting, as hard spheres 5 Å across, and with the products' parting, by detailed balance with such a meeting (or for a single product, with its falling apart at kT/h). They're forward rates, in the limit of high pressure, with any complex in a steady state. An error of 10 kJ/mol changes one eightfold at 300 °C. The shared entropies' error can be tenfold too, and isn't in the spread."}, "known_errors": ["Against measurements on small molecules, ωB97M-V missed three of our five marks. Its reaction enthalpies are off by 7 kJ/mol on average (8%) in 27 cases with no transition metal, which passed, and by 20 (24%) in 14 with one, which missed. Its 16 rates of abstraction are off threefold on average, which passed. Its 12 other rates are off twentyfold, and their changes between like cases by 106%, which missed. The worst are its only two of transition metals: Ti(NMe2)4 with NH3 is ten million times too slow, for no known reason, and Fe(CO)4 with H2, which changes spin, 20,000 times too fast. Its 20 activation energies are off by 7 kJ/mol (42%), which missed. In that order CCSD(T), which lacks that Ti case, is off by 6%, 16%, elevenfold, eightfold and 21%. Four more cases have no calculated rate. Nearly all the rates are of silanes and germanes, and none is of Mo, W, Ru, Rh or Ir, nor of an exchange between centres, a silylation, an addition to an oxo or a transfer of O.", "In 47 random cases with a rate, most of them small, a separate search from other random starts gave one over ten times higher in 1 (2%), by 300,000 times, and over ten times lower in 2.", "DFT refines only the potential's lowest saddle for a stage, unless that fails. "], "molecules": {"Cu(iPr-amd)": {"spin": "singlet", "reacting_bonds": ["Cu–N 2.02 Å, order 0.49; summed over that group's 2 donor atoms, 0.97"], "charges_e": ["Cu +0.36"], "dipole_D": 0.46, "symmetry_number": 2}, "HN(CH3)2": {"spin": "singlet", "reacting_bonds": ["H–N 1.01 Å, order 0.98"], "dipole_D": 1.07, "symmetry_number": 1}, "Cu(N(CH3)2)": {"spin": "singlet", "reacting_bonds": ["Cu–N 1.83 Å, order 0.94"], "charges_e": ["Cu +0.36"], "dipole_D": 3.36, "symmetry_number": 1}, "HiPr-amd": {"spin": "singlet", "reacting_bonds": ["H–N 1.01 Å, order 0.98"], "dipole_D": 2.27, "symmetry_number": 1}}, "reaction_enthalpy_at_298_K_kJ_mol": {"ωB97M-V": 80.2, "PW6B95-D3(BJ)": 78.8, "PBE0-D3(BJ)": 75.6, "r²SCAN-D4": 68.4, "range": "11.8 kJ/mol, 16% of their mean size", "signs": "agree"}, "of_which_zero_point_kJ_mol": -0.7, "reaction_entropy_at_298_K_J_mol_K": 16.2, "ωB97M-V_reaction_free_energy_at_1_bar_kJ_mol": {"100 °C": 73.9, "200 °C": 71.7, "300 °C": 69.5, "400 °C": 67.1}, "paths": [{"whole_spin": "singlet", "tries": 104, "path": "The lowest found. A lower one may exist.", "stages": [{"saddle_between": "the reactants' complex and the products' complex, by descents on the potential, whose saddle is like this one", "imaginary_mode_cm-1": "1254i", "enthalpy_over_the_free_reactants_at_298_K_kJ_mol": {"ωB97M-V": -80.5, "PW6B95-D3(BJ)": -75.2, "PBE0-D3(BJ)": -94.4, "r²SCAN-D4": -110.7, "range": "35.5 kJ/mol, 39% of their mean size", "signs": "agree"}, "of_which_zero_point_kJ_mol": -5.2, "entropy_at_298_K_J_mol_K": -187.8, "parting": ["Cu–N 1.92 Å, order 0.58", "H–N 1.37 Å, order 0.49"], "forming": ["Cu–N 1.93 Å, order 0.61", "H–N 1.26 Å, order 0.51"], "charge_on_the_first_reactants_atoms_e": 0.14, "structure_Å": "Cu 0.00 0.00 0.00; C -3.93 -0.54 1.23; H -4.19 -1.52 0.81; H -3.86 -0.66 2.32; H -4.74 0.16 1.01; C -2.59 -0.07 0.69; N -1.53 -0.87 0.75; C -1.62 -2.24 1.25; H -2.43 -2.34 1.99; C -1.89 -3.21 0.10; H -2.84 -2.97 -0.42; H -1.94 -4.25 0.45; H -1.08 -3.14 -0.65; C -0.31 -2.58 1.96; H -0.13 -1.89 2.79; H -0.33 -3.61 2.35; H 0.53 -2.50 1.25; N -2.46 1.15 0.16; C -3.53 2.15 0.14; H -4.49 1.68 -0.13; C -3.68 2.83 1.51; H -4.47 3.60 1.48; H -2.74 3.31 1.79; H -3.94 2.10 2.29; C -3.21 3.18 -0.95; H -4.02 3.92 -1.02; H -2.28 3.71 -0.71; H -3.09 2.69 -1.92; C 0.53 2.88 0.06; H 0.11 3.87 -0.23; H 0.34 2.74 1.14; H 1.63 2.95 -0.08; N -0.07 1.80 -0.70; H -1.35 1.55 -0.29; C 0.04 2.02 -2.13; H 1.09 2.01 -2.49; H -0.39 3.01 -2.42; H -0.51 1.24 -2.68"}], "lowest_complexes_found": [{"what": "the reactants' complex", "enthalpy_over_the_free_reactants_at_298_K_kJ_mol": {"ωB97M-V": -126.9, "PW6B95-D3(BJ)": -121.3, "PBE0-D3(BJ)": -130.1, "r²SCAN-D4": -149.3, "range": "28.0 kJ/mol, 21% of their mean size", "signs": "agree"}, "entropy_at_298_K_J_mol_K": -170.3, "parting": ["Cu–N 1.89 Å, order 0.71; summed over that group's 2 donor atoms, 0.81", "H–N 1.02 Å, order 0.94"], "forming": ["Cu–N 1.96 Å, order 0.51", "H–N 3.93 Å, order 0.00"], "charge_on_the_first_reactants_atoms_e": -0.19}]}], "rates": {"°C": [100, 200, 300, 400], "log10_rate_constant_cm3_per_molecule_and_s": {"ωB97M-V": [-19.9, -17.4, -15.8, -14.6], "PW6B95-D3(BJ)": [-19.7, -17.3, -15.7, -14.5], "PBE0-D3(BJ)": [-19.2, -16.9, -15.4, -14.3], "r²SCAN-D4": [-18.2, -16.1, -14.7, -13.7], "range": [1.7, 1.3, 1.1, 0.9]}, "ωB97M-V_log10_chance_per_collision": [-10.5, -8.0, -6.4, -5.3], "ωB97M-V_limited_at_300_°C_by": "the products' parting, so this is only a ceiling, and the need to line up can make the real rate far lower", "ωB97M-V_tunnelling_factor_at_the_highest_saddle": [1.0, 1.0, 1.0, 1.0]}, "doubts": ["Some of these results are doubtful; see the notes after them."], "notes_on_the_results": {"doubts": ["Its highest saddle lies below the free reactants in electronic energy, where transition-state theory overstates the rate. No barrier was sought on the way into the complex before it.", "At 100 °C and 1 bar a complex's free energy in ωB97M-V is 62 kJ/mol under both the free reactants' and the products'. So once collisions have cooled it the pair can be held there, and the products may come far more slowly than this rate, which counts only free reactants."]}, "run_times": ["search over shapes, conformers and spins, with the learned potential OrbMol-v2, 2 runs (28 atoms): 116 to 158 s each on 16 vCPUs (AMD EPYC).", "ωB97X-D3(BJ) relaxations and vibrations, and single points in four functionals, in PySCF (28 atoms): 2,602 s on 16 vCPUs (AMD EPYC).", "search over shapes, conformers and spins, with the learned potential OrbMol-v2, 2 runs (10 atoms): 23 to 25 s each on 4 vCPUs (AMD EPYC).", "ωB97X-D3(BJ) relaxations and vibrations, and single points in four functionals, in PySCF (10 atoms): 95 s on 4 vCPUs (AMD EPYC).", "ωB97X-D3(BJ) relaxations and vibrations, and single points in four functionals, in PySCF, 2 runs (10 to 28 atoms): 238 to 2,157 s each on 8 vCPUs (AMD EPYC).", "search for a reaction's path, with the learned potential OrbMol-v2 (38 atoms): 2,394 s on 16 vCPUs (AMD EPYC).", "ωB97X-D3(BJ) saddle search and vibrations, and single points in four functionals, in PySCF (38 atoms): 8,141 s on 16 vCPUs (AMD EPYC).", "ωB97X-D3(BJ) relaxation of a complex, its vibrations, and single points in four functionals, in PySCF (38 atoms): 9,348 s on 16 vCPUs (Intel Xeon)."]}